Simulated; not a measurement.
{"formula": "Rb6AlAs3", "space_group": "P2_1/m", "property": "orbital make-up of the electronic states", "method": {"name": "r²SCAN+rVV10, with Löwdin's projections of the states", "program": "our DFT code", "known_error": "In our tests on 61 crystals, our DFT code and VASP agreed within 0.05 eV on a centre and 1 point on a share nine times in ten, but another choice of orbitals often changes a share by 10 to 60% of itself, and typically moves a centre by 0.1 eV, or by 0.3 for an early metal's d and 0.7 for a metal's p."}, "notes": ["Our DFT code projects the states on free atoms' orbitals, made orthogonal by Löwdin's method, and our own script averages over energy, so counts and shares are approximate.", "A shell's centre is the mean energy of the middle 80% of its filled states, over all its element's atoms, and its marks are the means around their 10% and 90% points. Its count includes its share of the bonds, so a formally empty shell has one too.", "Energies are from the valence-band top, and states are counted down to −17 eV. A shell may have gaps between its marks, so its centre is a mean and needn't be a level. Weight in a distant band can pull a mark far out, and the centre too.", "The shares of the highest filled and the lowest empty state are means over any states that are degenerate with them. Those within 0.3 eV can differ, since a flatter band nearby can outweigh that state.", "These states are calculated without spin–orbit coupling, which would split Rb 4p."], "caution": "Some of these results are doubtful; see the notes after them.", "values": {"filled_shells": {"Rb 4p": {"electrons_per_atom": 6.0, "centre_eV": -12.43, "lower_mark_eV": -12.9, "upper_mark_eV": -11.9}, "Al 3p": {"electrons_per_atom": 2.0, "centre_eV": null, "lower_mark_eV": null, "upper_mark_eV": -1.5}, "As 4s": {"electrons_per_atom": 1.7, "centre_eV": -9.41, "lower_mark_eV": -9.9, "upper_mark_eV": -7.3}, "As 4p": {"electrons_per_atom": 4.6, "centre_eV": -1.08, "lower_mark_eV": -2.8, "upper_mark_eV": -0.3}}, "shares_within_0.3_eV_of_the_valence_band_top_percent": {"As 4p": 90, "the rest": 9}, "shares_within_0.3_eV_of_the_conduction_band_bottom_percent": {"As 4s": 19, "As 4p": 10, "Al 3p": 1, "the rest": 69}, "shares_of_the_highest_filled_state_percent": {"As 4p": 89, "the rest": 10}, "shares_of_the_lowest_empty_state_percent": {"As 4s": 22, "As 4p": 4, "the rest": 74}}, "structure": {"cell": {"a": 9.967, "b": 5.947, "c": 11.619, "beta": 100.82}, "sites": [["Rb", "2e", 0.0394, 0.25, 0.0739], ["Rb", "2e", 0.0542, 0.25, 0.4555], ["Rb", "2e", 0.3667, 0.25, 0.9809], ["Rb", "2e", 0.3859, 0.25, 0.3277], ["Rb", "2e", 0.4039, 0.25, 0.633], ["Rb", "2e", 0.7538, 0.25, 0.2201], ["Al", "2e", 0.8249, 0.25, 0.7206], ["As", "2e", 0.0702, 0.25, 0.7705], ["As", "2e", 0.6844, 0.25, 0.8745], ["As", "2e", 0.713, 0.25, 0.5171]], "relaxed_in": "r²SCAN+rVV10", "starting_structure": "a guess, made by putting other elements into another crystal's structure, and relaxing or resizing it with learned potentials"}, "ground_state": {"method": "r²SCAN+rVV10", "program": "our DFT code", "energy_above_hull_meV_per_atom": 0, "magnetic_order": "none"}, "notes_on_the_results": {"notes": ["Part of Al 3p lies far down, among the s bands, which pull its lower mark down to −9.7 eV, and can pull its centre too, which comes out at −3.82 eV, so neither is given as a value.", "The highest energy at which Rb 4p holds most of the states is −11.64 eV, and the next band begins 1.60 eV above that.", "The rest of the states lies in shells that aren't named, such as most elements' outer s, or in no orbital, as between the atoms. At the conduction-band bottom it is so large that the named shells are a poor description. Most metals' empty p shells aren't projected on, so their neighbours' counts and shares take in part of that weight.", "The remaining notes are on the crystal's structure and ground state.", "At its size, the gap in r²SCAN+rVV10 is typically 20 to 40% too narrow, by our tests, and can be under half the real one."]}, "run_times": {"this_property": ["Our DFT code, r²SCAN+rVV10 single point with density of states (20 atoms, 45 k-points, 300-point k-mesh for the density of states): 52 s on 16 vCPUs (AMD EPYC)."]}}